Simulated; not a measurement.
{"reaction": "Ru(acac)2(CO) + SiH2Cl2 → Ru(SiH2Cl)(acac)2Cl(CO)", "what": "Oxidative addition in the gas: the metal inserts into the Si–Cl bond of SiH2Cl2.", "abbreviations": {"acac": "acetylacetonate, C5H7O2"}, "about": "One reaction of two uncharged molecules in the gas. The first is a precursor for atomic layer or chemical vapour deposition, a fragment of one or the product of its earlier exchanges, and the other a co-reactant, etchant, by-product or radical that it may meet. Such reactions run where doses overlap, and are only analogues of those on a surface. The reaction was listed by rule, so the same pair may react faster in another way, and its molecules may never have been made. Each is taken as a monomer, though some, such as BH3 and many of Al's, dimerise. Formulas show which atoms are joined, and no multiple bonds.", "method": {"program": "PySCF 2.15.1, in Gaussian basis sets with density fitting. Elements beyond Kr have scalar-relativistic core potentials, and lighter ones no relativity.", "search": "The learned potential OrbMol-v2 searched each molecule's shapes, conformers and spins. It sought the path from random guesses with the bonds half made, and by drawing the free molecules together, and followed each saddle down on both sides. Isomers of one complex are taken to interconvert freely.", "structures": "The lowest few forms of each molecule and the lowest path's saddles were relaxed in ωB97X-D3(BJ), in def2-TZVP with def2-SVP on C and H. So were that path's intermediates, and the reactants' complex and the deepest one where the potential binds them by over 34 kJ/mol, in one whole spin. That functional also gave the harmonic vibrations (by finite differences), the dipoles, the Mayer bond orders and the Hirshfeld charges, whose free atoms are spherical, spin-restricted Hartree–Fock ones. A structure that is marked as repeated is ωB97X-V's instead, as are its vibrations.", "energies": "Single points on those structures in def2-TZVPD, with no counterpoise correction. ωB97M-V is the main method, and each molecule has the spin that is lowest in it. Open shells are unrestricted, and so is a singlet saddle, pair's complex or molecule with a partly filled d shell, where ωB97X-D3(BJ) finds that lower. Those states were tested for stability only in that functional, from which the others start. The d⁰ molecules of Cr, Ru and Os were tested too, unless a doubt says otherwise, but are taken as open shells only where all four functionals prefer that by 8 kJ/mol or more, since exact exchange favours it. Other singlet molecules are restricted and untested. r²SCAN has no exact exchange, and usually puts barriers too low. Spin–orbit coupling is left out, but for the levels of free O, OH and halogen atoms, which are from separate first-order PBE0 runs in our DFT code.", "thermal_terms": "Ideal gases at 1 bar, of rigid rotors with unscaled harmonic vibrations, each in one conformer. The entropy of modes under about 100 cm⁻¹ is damped by Grimme's formula. All the methods share these terms.", "rates": "Transition-state theory from the free reactants over each saddle, with Eckart's tunnelling. That is in series with their meeting, as hard spheres 5 Å across, and with the products' parting, by detailed balance with such a meeting (or for a single product, with its falling apart at kT/h). They're forward rates, in the limit of high pressure, with any complex in a steady state. An error of 10 kJ/mol changes one eightfold at 300 °C. The shared entropies' error can be tenfold too, and isn't in the spread."}, "known_errors": ["Against measurements on small molecules, ωB97M-V missed three of our five marks. Its reaction enthalpies are off by 7 kJ/mol on average (8%) in 27 cases with no transition metal, which passed, and by 20 (24%) in 14 with one, which missed. Its 16 rates of abstraction are off threefold on average, which passed. Its 12 other rates are off twentyfold, and their changes between like cases by 106%, which missed. The worst are its only two of transition metals: Ti(NMe2)4 with NH3 is ten million times too slow, for no known reason, and Fe(CO)4 with H2, which changes spin, 20,000 times too fast. Its 20 activation energies are off by 7 kJ/mol (42%), which missed. In that order CCSD(T), which lacks that Ti case, is off by 6%, 16%, elevenfold, eightfold and 21%. Four more cases have no calculated rate. Nearly all the rates are of silanes and germanes, and none is of Mo, W, Ru, Rh or Ir, nor of an exchange between centres, a silylation, an addition to an oxo or a transfer of O.", "In 47 random cases with a rate, most of them small, a separate search from other random starts gave one over ten times higher in 1 (2%), by 300,000 times, and over ten times lower in 2.", "DFT refines only the potential's lowest saddle for a stage, unless that fails. "], "molecules": {"Ru(acac)2(CO)": {"spin": "singlet", "charges_e": ["Ru +0.49"], "dipole_D": 1.75, "symmetry_number": 2}, "SiH2Cl2": {"spin": "singlet", "reacting_bonds": ["Si–Cl 2.04 Å, order 1.18"], "charges_e": ["Si +0.35"], "dipole_D": 1.23, "symmetry_number": 2}, "Ru(SiH2Cl)(acac)2Cl(CO)": {"repeated": "So it was repeated in ωB97X-V, which gave any structure and vibrations here. ", "spin": "triplet", "reacting_bonds": ["Ru–Si 2.36 Å, order 0.95", "Ru–Cl 2.31 Å, order 0.93"], "charges_e": ["Ru +0.38"], "dipole_D": 5.43, "symmetry_number": 1}}, "the_parted_bond_in_the_product": "Si–Cl 2.97 Å, order 0.09", "reaction_enthalpy_at_298_K_kJ_mol": {"ωB97M-V": 168.6, "PW6B95-D3(BJ)": 177.3, "PBE0-D3(BJ)": 166.5, "r²SCAN-D4": 151.7, "range": "25.6 kJ/mol, 15% of their mean size", "signs": "agree"}, "of_which_zero_point_kJ_mol": -9.0, "reaction_entropy_at_298_K_J_mol_K": -128.7, "ωB97M-V_reaction_free_energy_at_1_bar_kJ_mol": {"100 °C": 217.8, "200 °C": 232.0, "300 °C": 246.1, "400 °C": 260.0}, "paths": [{"whole_spin": "singlet", "tries": 276, "path": "None was found, which doesn't show that the reaction is slow.", "lowest_complexes_found": [{"what": "the reactants' complex", "enthalpy_over_the_free_reactants_at_298_K_kJ_mol": {"ωB97M-V": -93.3, "PW6B95-D3(BJ)": -84.7, "PBE0-D3(BJ)": -92.8, "r²SCAN-D4": -105.5, "range": "20.8 kJ/mol, 22% of their mean size", "signs": "agree"}, "entropy_at_298_K_J_mol_K": -179.1, "parting": ["Si–Cl 2.05 Å, order 1.15"], "forming": ["Ru–Si 2.39 Å, order 0.69", "Ru–Cl 3.67 Å, order 0.03"], "other_bonds_between_the_two": ["Ru–H 1.62 Å, order 0.50"], "charge_on_the_first_reactants_atoms_e": 0.11}]}, {"whole_spin": "triplet", "tries": 296, "path": "The lowest that one search found. A lower one may exist.", "another_search": "Those tries were in two searches, of which the other gave a path that DFT didn't confirm whole.", "stages": [{"saddle_between": "the reactants' complex and the product, by descents on the potential, whose saddle is like this one", "imaginary_mode_cm-1": "34i", "enthalpy_over_the_free_reactants_at_298_K_kJ_mol": {"ωB97M-V": 232.5, "PW6B95-D3(BJ)": 224.3, "PBE0-D3(BJ)": 220.8, "r²SCAN-D4": 198.9, "range": "33.6 kJ/mol, 15% of their mean size", "signs": "agree"}, "of_which_zero_point_kJ_mol": -2.3, "entropy_at_298_K_J_mol_K": -160.1, "parting": ["Si–Cl 2.27 Å, order 0.70"], "forming": ["Ru–Si 2.59 Å, order 0.49", "Ru–Cl 2.39 Å, order 0.59"], "charge_on_the_first_reactants_atoms_e": 0.04, "spin_on_them": 1.61, "structure_Å": "Ru 0.00 0.00 0.00; C -0.48 -3.68 -0.70; H 0.34 -4.09 -0.09; H -0.02 -3.22 -1.60; H -1.18 -4.46 -1.02; C -1.16 -2.60 0.08; O -0.32 -1.76 0.71; C -2.50 -2.43 0.25; H -2.81 -1.64 0.93; C -3.57 -3.19 -0.41; C -4.97 -2.91 0.10; H -5.03 -3.10 1.18; H -5.21 -1.84 -0.06; H -5.70 -3.53 -0.43; O -3.40 -3.97 -1.35; C -2.24 -1.24 -3.50; H -2.47 -2.28 -3.21; H -1.36 -1.25 -4.16; H -3.11 -0.82 -4.02; C -1.92 -0.50 -2.23; O -0.73 -0.65 -1.80; C -2.93 0.26 -1.60; H -3.88 0.33 -2.13; C -2.85 0.86 -0.34; C -4.06 1.59 0.20; H -4.41 1.07 1.11; H -3.77 2.60 0.50; H -4.88 1.64 -0.53; O -1.85 0.85 0.46; C 0.76 0.48 1.67; O 1.18 0.75 2.69; Cl 0.86 1.86 -1.22; Si 2.46 0.33 -0.73; H 2.99 0.37 -2.10; H 3.20 1.14 0.26; Cl 2.78 -1.66 -0.22"}]}], "rates": {"whole_spin": "triplet", "caution": "The singlet path has no rate, and may lie lower, so the real rate may be far higher than the one given.", "°C": [100, 200, 300, 400], "log10_rate_constant_cm3_per_molecule_and_s": {"ωB97M-V": [-47.4, -40.4, -35.8, -32.6], "PW6B95-D3(BJ)": [-46.3, -39.5, -35.1, -31.9], "PBE0-D3(BJ)": [-45.8, -39.1, -34.8, -31.7], "r²SCAN-D4": [-42.7, -36.7, -32.8, -30.0], "range": [4.7, 3.7, 3.0, 2.6]}, "ωB97M-V_log10_chance_per_collision": [-37.8, -30.9, -26.3, -23.1], "ωB97M-V_limited_at_300_°C_by": "a saddle", "ωB97M-V_tunnelling_factor_at_the_highest_saddle": [1.0, 1.0, 1.0, 1.0]}, "doubts": ["A single product has to lose its energy in collisions, so at a reactor's low pressure the rate can be far lower, or the product may fall apart in another way.", "The singlet path has no rate, and may lie lower, so the real rate may be far higher than the one given.", "Some of these results are doubtful; see the notes after them."], "notes_on_the_results": {"doubts": ["In ωB97X-D3(BJ) Ru(SiH2Cl)(acac)2Cl(CO) has a singlet form at least 178 kJ/mol lower, in which a new O–Si bond has formed, so it may not last.", "On the potential the triplet saddle's descent towards the products stops in a strained form, about 42 kJ/mol over them. The way between the two wasn't sought, so the barrier may be higher.", "The rate is the triplet path's, which the reactants in their lowest spins can reach only by a change of spin. That crossing wasn't calculated, and can make it far slower."]}, "run_times": ["search over shapes, conformers and spins, with the learned potential OrbMol-v2, 2 runs (31 to 36 atoms): 160 to 335 s each on 16 vCPUs (AMD EPYC).", "ωB97X-D3(BJ) relaxations and vibrations, and single points in four functionals, in PySCF (31 atoms): 7,491 s on 16 vCPUs (Intel Xeon).", "search over shapes, conformers and spins, with the learned potential OrbMol-v2 (5 atoms): 13 s on 4 vCPUs (Intel Xeon).", "ωB97X-D3(BJ) relaxations and vibrations, and single points in four functionals, in PySCF (5 atoms): 66 s on 4 vCPUs (AMD EPYC).", "ωB97X-D3(BJ) relaxations and vibrations, and single points in four functionals, in PySCF, 2 runs (36 atoms): 17,823 to 30,653 s each on 32 vCPUs (Intel Xeon).", "search for a reaction's path, with the learned potential OrbMol-v2, 4 runs (36 atoms): 1,780 to 3,434 s each on 16 vCPUs (AMD EPYC).", "ωB97X-D3(BJ) relaxation of a complex, its vibrations, and single points in four functionals, in PySCF (36 atoms): 14,162 s on 32 vCPUs (Intel Xeon).", "a saddle search in PySCF, with no result as it passed its time limit: 60,004 s on 32 vCPUs (AMD EPYC).", "a saddle search in PySCF, with no result as it passed its time limit: 60,004 s on 60 vCPUs (Intel Xeon).", "ωB97X-D3(BJ) saddle search and vibrations, and single points in four functionals, in PySCF (36 atoms): 17,232 s on 32 vCPUs (AMD EPYC).", "ωB97X-V relaxations and vibrations, and single points in four functionals, in PySCF (36 atoms): 29,589 s on 32 vCPUs (AMD EPYC)."]}